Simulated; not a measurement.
{"series": "Pairs of Hf on a site of La with a defect on a site of La in hexagonal La2O3, at the charge +1", "what_changes": "the partner", "about": "These values are gathered from the members' own records, and the series may have further members that aren't given here. A pair of members is compared in the methods that have both. The methods disagree on it if two put it in opposite orders, each by more than any stated margin, and it's otherwise too close to tell if one is within that margin. Signs are counted likewise. A percentage is null where the mean size is within the margin. Agreement between methods doesn't show that they're right.", "quantities": [{"quantity": "the relaxation volume with the Fermi level tied to the conduction band's edge, in Å³", "methods_and_checks": ["Plane-wave PAW DFT, from supercells' stresses, with each method on its own lattice. Against measurements, and as a share of their mean size, HSE06 missed the volumes of 12 dopants in Si, Ge, GaAs and diamond by 20% on average, the pressure shifts of 16 levels in Si, Ge, GaAs and InP by 19%, and the traceless dipoles of 6 defects in Si and diamond by 26%, with every clear sign right. Most of those levels' shifts are largely the band's own. No other host was checked, and so no oxide or nitride."], "members": [{"member": "Al on a site of La", "HSE06": -7.8, "DD-r²SCAN": -10.2, "r²SCAN": -9.9}, {"member": "Y on a site of La", "HSE06": -7.9, "DD-r²SCAN": -10.0, "r²SCAN": -9.6}], "agreement": {"margin": 0.7, "all methods": {"on_each_member's_sign": {"agree": 2, "disagree": 0}, "on_each_pair's_order": {"agree": 0, "disagree": 0, "too_close_to_tell": 1}}, "DD-r²SCAN against HSE06": {"on_each_member's_sign": {"agree": 2, "disagree": 0}, "on_each_pair's_order": {"agree": 0, "disagree": 0, "too_close_to_tell": 1}, "mean_difference": -2.25, "mean_absolute_difference_as_percent_of_the_mean_size": 28.7, "mean_absolute_difference_in_changes_between_members_as_percent_of_their_mean_size": null}, "r²SCAN against HSE06": {"on_each_member's_sign": {"agree": 2, "disagree": 0}, "on_each_pair's_order": {"agree": 0, "disagree": 0, "too_close_to_tell": 1}, "mean_difference": -1.9, "mean_absolute_difference_as_percent_of_the_mean_size": 24.2, "mean_absolute_difference_in_changes_between_members_as_percent_of_their_mean_size": null}}}]}